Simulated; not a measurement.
{"formula": "KOsF8", "space_group": "P4/nmm", "property": "magnetic ground state among collinear orders", "method": {"name": "r²SCAN", "program": "dft", "known_error": "On insulators without a U in our tests, it told rightly whether a magnet has a net moment or is an antiferromagnet in 124 of 135, missed measured ordered moments by 0.4 μB on average, and gave an order to 9 of 22 that really have none. Its competing phases and elements may have used any of our builds. Put on one zero, their energies agreed within 0.13 meV per atom in nine of ten, but about one magnetic run in fifty ended in another state."}, "notes": ["The moments are spins alone, and a site's is that within a sphere whose radius is about 0.4 of its atom's shortest bond. That holds only a third to three quarters of a 4d or 5d ion's spin.", "A label such as F1 counts that element's sites, in the structure's order.", "The values with spin–orbit coupling rest on a further run, with no atom moved and the spins started along c. All the others leave it out.", "The magnetic orders were compared without spin–orbit coupling, which is strong on Os, and can change which is lowest."], "caution": "Some of these results are doubtful; see the notes after them.", "structure": {"origin_choice": 2, "cell": {"a": 7.34, "c": 4.931}, "sites": [["K", "2a", 0.75, 0.25, 0], ["Os", "2c", 0.25, 0.25, 0.3884], ["F", "8i", 0.25, 0.0303, 0.5896], ["F", "8j", 0.0955, 0.0955, 0.1787]], "relaxed_in": "r²SCAN", "starting_structure": "a guess, made by putting other elements into another crystal's structure, and relaxing or resizing it with learned potentials"}, "values": {"magnetic_order": "antiferromagnetic", "kind_of_order_is_decided_in_this_method": true, "net_moment_μB_per_formula_unit": 0.0, "site_moments_μB": {"Os": [0.47, -0.47], "F1": [0.03, -0.03]}, "with_spin_orbit": {"sizes_of_spin_moments_μB": {"Os": 0.46}}, "without_it_on_the_same_k_points": {"sizes_of_spin_moments_μB": {"Os": 0.47}}, "list_of_orders": [{"order": "the ground state's order (spins opposed in all of the Os–Os pairs at 4.93 Å, none at 5.31 Å and none at 7.34 Å)", "energy_meV_per_magnetic_atom": -2.7}, {"order": "spins opposed in all of the Os–Os pairs at 4.93 Å, half at 5.31 Å and half at 7.34 Å", "energy_meV_per_magnetic_atom": -2.5}, {"order": "spins opposed in all of the Os–Os pairs at 4.93 Å, half at 5.31 Å and all at 7.34 Å", "energy_meV_per_magnetic_atom": -2.5}, {"order": "spins opposed in all of the Os–Os pairs at 4.93 Å, all at 5.31 Å and none at 7.34 Å", "energy_meV_per_magnetic_atom": -2.3}, {"order": "parallel spins", "energy_meV_per_magnetic_atom": 0}]}, "ground_state": {"method": "r²SCAN", "program": "dft", "energy_above_hull_meV_per_atom": 0}, "notes_on_the_results": {"notes": ["By their coarse meshes of k-points, the list's energies can be several meV off.", "Spins are opposed in all of the Os–Os pairs at 4.93 Å and in none at 5.31 Å. The spins form (001) layers 1.1 to 3.8 Å apart, two up and two down.", "This is the lowest state found from nine collinear starts. The list's distances and energies, per Os, are from rougher runs with fewer k-points, on the structure relaxed from parallel spins. With the full k-points, and relaxed only where that promised a gain, this state lies 2.7 meV per Os below parallel spins. Relaxing this order promised next to no gain, so its structure is the one to which the parallel start relaxed. The list leaves out further states, from +0.1 up.", "Without a U, the gap in r²SCAN of a compound with moments on an open d shell can be several times too narrow."]}}